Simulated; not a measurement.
{"formula": "Lu5As2O10Cl", "space_group": "C2/m", "property": "band gap", "method": {"name": "HSE06, without phonons or spin–orbit coupling, but for the values that name the coupling", "program": "dft", "known_error": "In our tests on crystals other than halides to which it gave 4 to 6 eV, HSE06 missed 14 measured band gaps by 0.4 eV on average, nearly always too narrow, and 28 edges of absorption by as much, either way."}, "notes": ["Coordinates of k are in the reciprocal axes of the conventional cell."], "structure": {"cell": {"a": 11.693, "b": 5.44, "c": 8.525, "beta": 114.33}, "sites": [["Lu", "2a", 0, 0, 0], ["Lu", "4i", 0.2605, 0, 0.8846], ["Lu", "4i", 0.4977, 0, 0.2898], ["As", "4i", 0.2139, 0, 0.3966], ["O", "4i", 0.3689, 0, 0.4147], ["O", "8j", 0.1199, 0.2519, 0.9092], ["O", "8j", 0.1408, 0.24, 0.2399], ["Cl", "2c", 0, 0, 0.5]], "relaxed_in": "r²SCAN", "starting_structure": "a guess, made by putting other elements into another crystal's structure, and relaxing or resizing it with learned potentials"}, "values": {"band_gap_eV": 4.09, "gap_type": "indirect", "valence_top_at": "Γ", "conduction_bottom_at": "zone-boundary point k = (1, 0, −0.5)", "least_direct_gap_eV": 4.22, "least_direct_gap_at": "Γ", "band_gap_with_spin_orbit_eV": 4.08}, "ground_state": {"method": "r²SCAN", "program": "dft", "energy_above_hull_meV_per_atom": 7, "band_gap_eV": 3.39, "magnetic_order": "none"}, "notes_on_the_results": {"notes": ["The gap with spin–orbit coupling is HSE06's, less the 0.01 eV that the coupling takes from the gap in r²SCAN on this structure."]}, "run_times": {"this_property": ["HSE06 single point with band energies (18 atoms, 30 k-points, bands at 4 k-points): 42 s on 16 vCPUs (Intel Xeon).", "r²SCAN+SOC single point with band energies (18 atoms, 45 k-points, with a search for the band edges over many further k-points): 54 s on 16 vCPUs (Intel Xeon).", "Together these used 26 vCPU-minutes.", "Of these, the runs added for a study of the band edges with spin–orbit coupling (methods run: r²SCAN+SOC) used 14 vCPU-minutes.", "A calculation may also rest on runs that weren't added for it."]}}